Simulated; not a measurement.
{"formula": "FrGdMnSe3", "space_group": "Cmcm", "property": "relaxed structure and formation energy", "method": {"name": "r²SCAN+rVV10", "program": "dft", "known_error": "On compounds with a large volume per atom in our tests, it missed measured formation enthalpies by 0.06 eV per atom and volumes by 1.7% on average."}, "notes": ["DFT took every step of the relaxation. No distortion of lower symmetry was looked for, except any that an order of spins or orbitals brings, so the crystal may be unstable against one.", "The values with spin–orbit coupling rest on a further run, with no atom moved and the spins started along c. All the others leave it out.", "The hull is built from a list of measured and predicted phases of these elements, in the same method. Most of those were relaxed by a learned potential and then loosely by DFT, which in a few left the potential's cell as it was.", "A label such as Se1 counts that element's sites, in the structure's order.", "Our list of phases has no other structure of this formula, so none was compared.", "Nearly all the compounds of Fr from which the hull is built are copies of like elements' compounds, so a missing competing phase is likelier than usual.", "Francium has no stable isotope, so this crystal is radioactive.", "Its gap is called direct or indirect in the zone of the magnetic cell, which is twice as large as the crystal's primitive cell and folds its bands.", "Without a U, the gap in r²SCAN+rVV10 of a compound with moments on an open d shell can be several times too narrow.", "r²SCAN+rVV10 can choose the wrong magnetic order, or give one to a crystal that really has none."], "caution": "Some of these results are doubtful; see the notes after them.", "values": {"formation_energy_eV_per_atom": -1.654, "energy_above_hull_meV_per_atom": 0, "band_gap_eV": 2.05, "gap_is_direct": false, "least_direct_gap_eV": 2.06, "density_g_per_cm3": 5.93, "volume_Å3_per_atom": 31.37, "magnetic_order": "antiferromagnetic", "kind_of_order_is_decided_in_this_method": true, "net_moment_μB_per_formula_unit": 0.0, "formation_energy_with_spin_orbit_eV_per_atom": -1.654, "band_gap_with_spin_orbit_eV": 2.01, "dimensions_of_bonding": 3, "is_polar": false, "nearest_neighbours_Å": {"Mn–Se": 2.49, "Gd–Se": 2.9, "Fr–Se": 3.69}, "neighbours": {"Fr": "8 Se (2 at 3.69, 4 at 3.79 and 2 at 3.92 Å)", "Gd": "6 Se at 2.90 Å [GdSe₆ octahedron, angles 87 to 93°]", "Mn": "4 Se (2 at 2.49 and 2 at 2.57 Å) [MnSe₄ tetrahedron, angles 107 to 120°]", "Se1": "2 Mn at 2.57 Å (110° apart), 2 Gd at 2.90 Å and 2 Fr at 3.69 Å", "Se2": "1 Mn at 2.49 Å, 2 Gd at 2.90 Å and 3 Fr (2 at 3.79 and 1 at 3.92 Å)"}, "shortest_distances_of_other_pairs_Å": {"Gd–Mn": 3.55}, "lowest_mixture_of_other_formulas": [{"formula": "FrGd3Se5", "space_group": "Pnma", "share_of_atoms": 0.5, "formation_energy_eV_per_atom": -2.087, "structure_is_by_analogy": true}, {"formula": "Fr2Mn3Se4", "space_group": "Ibam", "share_of_atoms": 0.5, "formation_energy_eV_per_atom": -1.201, "structure_is_by_analogy": true}], "energy_above_that_mixture_meV_per_atom": -11}, "structure": {"cell": {"a": 4.213, "b": 16.066, "c": 11.123}, "sites": [["Fr", "4c", 0, 0.261, 0.25], ["Gd", "4a", 0, 0, 0], ["Mn", "4c", 0, 0.5408, 0.25], ["Se", "4c", 0, 0.9495, 0.25], ["Se", "8f", 0, 0.382, 0.5564]], "relaxed_in": "r²SCAN+rVV10", "before_relaxation": {"source": "a guess, made by putting other elements into another crystal's structure, with its cell estimated from like compounds, by learned potentials and a fit to DFT's volumes", "space_group": "Cmcm", "cell": {"a": 4.309, "b": 16.116, "c": 11.336}, "sites": [["Fr", "4c", 0, 0.2595, 0.25], ["Gd", "4a", 0, 0, 0], ["Mn", "4c", 0, 0.5388, 0.25], ["Se", "4c", 0, 0.9471, 0.25], ["Se", "8f", 0, 0.3833, 0.5579]]}}, "notes_on_the_results": {"notes": ["Through its 6 Se, Gd shares edges with 2 Gd and 4 Mn, and corners with 2 Gd (Gd–Se–Gd 147°). Through its 4 Se, Mn shares edges with 4 Gd, and corners with 2 Mn (Mn–Se–Mn 110°). That count leaves out Fr.", "The formation energy is relative to bcc Fr (a calculated form, as the solid has never been made), ferromagnetic hcp Gd, antiferromagnetic δ-Mn (lower in r²SCAN+rVV10 than its usual form) and trigonal Se.", "The relaxed crystal is itself among the listed phases, one built by analogy with a form of CsGdMnSe₃.", "In its magnetic order, a distortion shifts atoms by up to 0.01 Å, which is averaged out in the structure that is given."]}, "run_times": {"relaxation_and_ground_state": ["r²SCAN+rVV10 single point, 8 runs (spin-polarised): from 91 s (12 atoms, 24 k-points, light settings) to 7.9 min (24 atoms, 12 k-points, light settings) on 4 vCPUs (Intel Xeon), summing to 27 min.", "r²SCAN+rVV10 single point, 5 runs (spin-polarised): from 47 s (24 atoms, 12 k-points, light settings) to 5.2 min (24 atoms, 60 k-points) on 16 vCPUs (Intel Xeon), summing to 12 min.", "r²SCAN+rVV10 relaxation, 2 runs (spin-polarised): 2.6 min (12 atoms, 24 k-points, 6 steps) and 5.2 min (24 atoms, 12 k-points, 5 steps) on 16 vCPUs (Intel Xeon).", "r²SCAN+rVV10 single point with band energies, 4 runs (24 atoms, spin-polarised): from 2.0 min (8 k-points, bands at 14 k-points) to 13 min (60 k-points, bands at 25 k-points) on 16 vCPUs, summing to 33 min.", "r²SCAN+rVV10+SOC single point with band energies (24 atoms, 8 k-points, bands at 14 k-points): 46 min on 16 vCPUs (Intel Xeon).", "Together these used 28 vCPU-hours."]}}